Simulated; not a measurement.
{"series": "Paramagnetic pairs with Ca on a site of Hf in monoclinic HfO₂, at the charge +2", "what_changes": "its partner (a small v is a vacancy)", "about": "These values are gathered from the members' own records, and the series may have further members that aren't given here. A pair of members is compared in the methods that have both. The methods disagree on it if two put it in opposite orders, each by more than any stated margin, and it's otherwise too close to tell if one is within that margin. Signs are counted likewise. A percentage is null where the mean size is within the margin. Agreement between methods doesn't show that they're right.", "quantities": [{"quantity": "the principal hyperfine coupling of ¹⁷⁷Hf, for the shell and along the axis where it's largest in HSE06, in MHz", "methods_and_checks": ["These are calculated by DFT in VASP, in HSE06, a dielectric-dependent PBE0, r²SCAN and PBEsol, all at HSE06's static structure, with no spin–orbit coupling. Even in the hybrids, a small isotropic part can be off by tens of per cent or more for that reason, as each record's tests on radicals show. Each cell has one k-point. For the same spin density a coupling goes as 1/S. Against measured couplings, HSE06's median error in size was 7% for nuclei other than transition-metal guests' own, which passed our check, and 39% for those, which missed it: d³ and d⁵ ions were too small, and the d⁷ and d⁸ ions of Co, Ni and Cu too large."], "members": [{"member": "Cu_i, S = 1/2", "HSE06": -23.3, "DD-PBE0": -22.5, "r²SCAN": -21.8, "PBEsol": -17.4}, {"member": "N_O, S = 1/2", "note": "on site 2 of O's 2 kinds (3 Hf at a mean 2.08 Å in the crystal)", "HSE06": 26.2, "DD-PBE0": 26.5, "r²SCAN": 26.1, "PBEsol": 26.6}], "agreement": {"margin": 1.0, "all methods": {"on_each_member's_sign": {"agree": 2, "disagree": 0}, "on_each_pair's_order": {"agree": 1, "disagree": 0}}, "DD-PBE0 against HSE06": {"on_each_member's_sign": {"agree": 2, "disagree": 0}, "on_each_pair's_order": {"agree": 1, "disagree": 0}, "mean_difference": 0.55, "mean_absolute_difference_as_percent_of_the_mean_size": 2.2, "mean_absolute_difference_in_changes_between_members_as_percent_of_their_mean_size": 1.0}, "r²SCAN against HSE06": {"on_each_member's_sign": {"agree": 2, "disagree": 0}, "on_each_pair's_order": {"agree": 1, "disagree": 0}, "mean_difference": 0.7, "mean_absolute_difference_as_percent_of_the_mean_size": 3.2, "mean_absolute_difference_in_changes_between_members_as_percent_of_their_mean_size": 3.2}, "PBEsol against HSE06": {"on_each_member's_sign": {"agree": 2, "disagree": 0}, "on_each_pair's_order": {"agree": 1, "disagree": 0}, "mean_difference": 3.15, "mean_absolute_difference_as_percent_of_the_mean_size": 12.7, "mean_absolute_difference_in_changes_between_members_as_percent_of_their_mean_size": 11.1}}}, {"quantity": "the principal hyperfine coupling of ¹⁷O, for the shell and along the axis where it's largest in HSE06, in MHz", "methods_and_checks": ["These are calculated by DFT in VASP, in HSE06, a dielectric-dependent PBE0, r²SCAN and PBEsol, all at HSE06's static structure, with no spin–orbit coupling. Even in the hybrids, a small isotropic part can be off by tens of per cent or more for that reason, as each record's tests on radicals show. Each cell has one k-point. For the same spin density a coupling goes as 1/S. Against measured couplings, HSE06's median error in size was 7% for nuclei other than transition-metal guests' own, which passed our check, and 39% for those, which missed it: d³ and d⁵ ions were too small, and the d⁷ and d⁸ ions of Co, Ni and Cu too large."], "members": [{"member": "Cu_i, S = 1/2", "HSE06": -230.0, "DD-PBE0": -224.0, "r²SCAN": -238.0, "PBEsol": -166.0}, {"member": "N_O, S = 1/2", "note": "on site 2 of O's 2 kinds (3 Hf at a mean 2.08 Å in the crystal)", "HSE06": -74.1, "DD-PBE0": -72.9, "r²SCAN": -81.8, "PBEsol": -63.1}], "agreement": {"margin": 1.0, "all methods": {"on_each_member's_sign": {"agree": 2, "disagree": 0}, "on_each_pair's_order": {"agree": 1, "disagree": 0}}, "DD-PBE0 against HSE06": {"on_each_member's_sign": {"agree": 2, "disagree": 0}, "on_each_pair's_order": {"agree": 1, "disagree": 0}, "mean_difference": 3.6, "mean_absolute_difference_as_percent_of_the_mean_size": 2.4, "mean_absolute_difference_in_changes_between_members_as_percent_of_their_mean_size": 3.1}, "r²SCAN against HSE06": {"on_each_member's_sign": {"agree": 2, "disagree": 0}, "on_each_pair's_order": {"agree": 1, "disagree": 0}, "mean_difference": -7.85, "mean_absolute_difference_as_percent_of_the_mean_size": 5.2, "mean_absolute_difference_in_changes_between_members_as_percent_of_their_mean_size": 0.2}, "PBEsol against HSE06": {"on_each_member's_sign": {"agree": 2, "disagree": 0}, "on_each_pair's_order": {"agree": 1, "disagree": 0}, "mean_difference": 37.5, "mean_absolute_difference_as_percent_of_the_mean_size": 24.7, "mean_absolute_difference_in_changes_between_members_as_percent_of_their_mean_size": 34.0}}}]}